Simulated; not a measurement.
{"title": "Diffusion of Ta through HfN, as an interstitial", "series": ["Guests in HfN, between the sites", "Ta in conducting nitrides, between the sites"], "method": "Plane-wave PAW DFT in our DFT code, in a neutral periodic cell of the ideal crystal, of fixed size, at 0 K, with no zero-point energy or spin–orbit coupling. The learned potential PET-OMat-S 1.0 proposed starting structures, and gives none of the values. r²SCAN relaxed them with quicker settings: a 2×2×2 k-mesh, a smearing of 0.2 eV, coarser grids, larger cores for a host's late metals, and plane waves that fade out around 390 eV. r²SCAN's energies are single points at those structures, on a 6×6×6 mesh (interpolated from a coarser one) with that cutoff at 510 eV and a search for lower electronic and magnetic states, and are extrapolated from a smearing of 0.1 eV to none. PBEsol, RPBE and optB86b-vdW gave single points on the coarse mesh, with spin only where r²SCAN has moments and with those structures stretched to each one's own lattice, and take r²SCAN's correction for the mesh. Tantalum has 13 valence electrons.", "search": "The potential found 9 forms and tried 37 paths between them. r²SCAN then made 13 relaxations, screened the saddles that could matter by single points, and made 4 climbing-image elastic bands, from bent starts. No saddle's vibrations were calculated. The search lets the guest push out a host atom that stays near, but adds no other defect to the ideal crystal. This is diffusion through the perfect lattice, while in a real film grain boundaries are often much faster.", "definitions": "The migration barrier is the highest saddle of the lowest path found on which the guest can travel without end, over the defect's lowest form. The highest saddle over the guest's own element is the solution energy plus the barrier. The guest comes from body-centred cubic Ta. A relaxation volume is by how much the defect would swell a free crystal, and directions are on the conventional cell's three axes.", "known_errors": "Interstitials' barriers in compounds haven't been checked against measurements. In tests, a final mesh 1.6 times as dense moved 9 barriers by 0.01 eV on average (0.4% of their size, and 0.03 eV at most), and 21 vacancies' formation energies by 0.03 eV on average (1.4% of their size, and 0.13 eV at most). Cells of twice the size moved 14 barriers by 0.09 eV on average (3.0% of their size, and 0.39 eV at most), and 12 vacancies' formation energies by 0.07 eV on average (2.3% of their size, and 0.29 eV at most). VASP in our DFT code's place moved 7 barriers by 0.01 eV on average (0.3% of their size, and 0.02 eV at most), and 4 vacancies' formation energies by 0.01 eV on average (0.3% of their size, and 0.02 eV at most). The search can miss a lower path or form. Of 53 routes that a test searched again, twice as hard and with other potentials, 4 ended with a saddle or a resting form over 0.1 eV lower, and 2 with one that much higher, by up to 23% of the barrier. ", "host": {"name": "HfN", "structure": "rock salt", "space_group": "Fm-3m (225)", "r²SCAN lattice constants, Å": [4.526, 4.526, 4.526], "r²SCAN bulk modulus, GPa": 282, "supercell": "128 sites, at least 12.8 Å from their images", "formation energy, eV per atom": {"r²SCAN": -1.88, "PBEsol": -1.88, "RPBE": -1.46, "optB86b-vdW": -1.88}, "r²SCAN mean Bader charges, e": {"Hf": 2.02, "N": -2.02}, "r²SCAN chemical potentials, in eV from the pure elements'": {"Hf-rich (where N vacancies cost nothing)": {"Hf": -0.43, "N": -3.33}, "N-rich (where Hf vacancies cost nothing)": {"Hf": -1.31, "N": -2.44}}}, "values": {"migration barrier, eV": {"r²SCAN": 1.82, "PBEsol": 1.5, "RPBE": 1.61, "optB86b-vdW": 1.56}, "solution energy, eV": {"r²SCAN": 11.63, "PBEsol": 11.82, "RPBE": 11.1, "optB86b-vdW": 11.54}, "highest saddle over the guest's own element, eV": {"r²SCAN": 13.45, "PBEsol": 13.32, "RPBE": 12.71, "optB86b-vdW": 13.1}, "directions": "That barrier is for travel in all three dimensions.", "agreement": "r²SCAN, PBEsol, RPBE and optB86b-vdW put the migration barrier from 1.50 to 1.82 eV, a spread of 18% of r²SCAN's value."}, "rates": {"about": "Each is log₁₀ of a rate in s⁻¹, as ν exp(−E/kT) with that functional's energy. ν is 5.3 THz, the frequency in a sine-shaped well of the limiting hop's r²SCAN height, length and mass. That leaves out the entropy and the number of equivalent hops, which can add two or more decades, and an error of 0.1 eV is 0.75 decades at 400 °C.", "one interstitial's passages over the highest saddle": {"100 °C": {"r²SCAN": -11.8, "PBEsol": -7.5, "RPBE": -9.0, "optB86b-vdW": -8.4}, "400 °C": {"r²SCAN": -0.9, "PBEsol": 1.5, "RPBE": 0.7, "optB86b-vdW": 1.0}, "800 °C": {"r²SCAN": 4.2, "PBEsol": 5.7, "RPBE": 5.2, "optB86b-vdW": 5.4}}}, "the lowest form, in r²SCAN": {"form": "The guest lies off the sites, 1.14 Å from the nearest. Empty or shared site: Hf (1.1 Å from the guest). An atom of Hf (2.3 Å from the guest) lies off the sites, 2.06 Å from an atom of N.", "guest's nearest atoms' distances, Å": {"N": [2.04, 2.04, 2.04], "Hf": [2.3, 2.62, 2.62, 2.62]}, "guest's Bader charge, e": 0.66, "guest's Bader volume, Å³": 13.8, "guest's moment, μB": 0.0, "relaxation volume, Å³": 29.2, "atoms around the guest (x y z from it, Å)": "N -1.87 0.57 0.57; N 0.57 -1.87 0.57; N 0.57 0.57 -1.88; Hf 1.33 1.33 1.33; Hf -1.79 -1.79 0.69; Hf -1.79 0.69 -1.79; Hf 0.69 -1.79 -1.79; N -1.67 -1.67 -1.67; Hf -1.51 0.65 2.83; Hf 0.65 -1.51 2.83; Hf -1.51 2.83 0.65; Hf 0.65 2.83 -1.51; Hf 2.83 -1.51 0.65; Hf 2.83 0.65 -1.51; N 0.75 0.75 3.22; N 0.75 3.22 0.75; N 3.22 0.75 0.75"}, "the highest saddle, in r²SCAN": {"on a hop in which": "the guest moves 1.34 Å", "guest's nearest atoms' distances, Å": {"N": [1.88, 2.21, 2.21, 2.28], "Hf": [2.38, 2.44, 2.44]}, "guest's Bader charge, e": 0.96, "guest's Bader volume, Å³": 12.6, "guest's moment, μB": 0.0, "relaxation volume, Å³": 29.0, "atoms around the guest (x y z from it, Å)": "N 1.23 1.01 1.01; N -1.39 0.66 -1.59; N -1.39 -1.59 0.66; N 0.82 -1.51 -1.51; Hf -1.85 1.06 1.06; Hf 1.15 0.96 -1.93; Hf 1.15 -1.93 0.96; Hf -1.47 -1.65 -1.65; Hf 0.86 3.06 0.71; Hf 0.86 0.71 3.06; Hf 3.27 0.73 0.73"}, "path": {"about": "Energies here are r²SCAN's with the quicker settings, over form A, which is the lowest with the final ones. These hops can be repeated without end, and each round advances the guest by 1.6 Å along [0 1 1] on average.", "forms": {"A": {"energy, eV": 0.0, "form": "The guest lies off the sites, 1.14 Å from the nearest. Empty or shared site: Hf (1.1 Å from the guest). An atom of Hf (2.3 Å from the guest) lies off the sites, 2.06 Å from an atom of N."}}, "hops": [{"from": "A", "to": "A", "in which": "an atom of Hf moves 1.34 Å and the guest moves 1.32 Å", "top, eV": 1.34}, {"from": "A", "to": "A", "in which": "the guest moves 1.34 Å", "top, eV": 1.81}]}, "run_times": ["r²SCAN relaxation of the perfect supercell, in our DFT code (128 atoms): 129 s on 16 vCPUs (AMD EPYC).", "r²SCAN single points at the full cutoff, on the fine mesh with a search for lower electronic states, and on the coarse mesh, in our DFT code, 3 runs (128 to 129 atoms): 49 to 73 s each on one H100.", "single points in PBEsol, RPBE, optB86b-vdW, in our DFT code, 2 runs (128 to 129 atoms): 206 to 3,337 s each on 8 vCPUs (AMD EPYC, Intel Xeon).", "relaxations of a reference crystal or molecule in each functional, in our DFT code, 8 runs (1 to 2 atoms): 5 to 22 s each on 8 vCPUs (AMD EPYC).", "a search for forms and paths with the learned potential PET-OMat-S 1.0, which only proposes structures (129 atoms): 598 s on 8 vCPUs (AMD EPYC).", "a stretch of the search for the lowest path, which is many r²SCAN relaxations and elastic bands, in our DFT code, 3 runs (129 atoms): 1 to 3,670 s each on 16 vCPUs (AMD EPYC, Intel Xeon).", "r²SCAN single points at the full cutoff, on the fine mesh with a search for lower electronic states, and on the coarse mesh, in our DFT code (129 atoms): 834 s on 32 vCPUs (Intel Xeon)."]}